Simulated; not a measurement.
{"formula": "Ba5Ga6F2", "space_group": "P-3c1", "property": "Bader charges", "method": {"name": "r²SCAN, with Bader's analysis of the density", "program": "our DFT code", "known_error": "In our tests on over 100 crystals, our DFT code's and VASP's mean charges of an element differed by 0.01 e in the median, and by about 0.3 e at most, in perchlorates, where our DFT code's match a calculation with all the electrons."}, "notes": ["Sites are numbered by element in the order of the structure's list, and are given only where an element's atoms differ by 0.05 e or more.", "A Bader charge is not an oxidation state: in a salt it's usually smaller, and in an alloy it also counts how the atoms share the space.", "Our own script averages the atoms' charges, and gives any maximum of the density on a bond between two like atoms of a non-metal or metalloid to those atoms."], "values": {"mean_charges_e": {"Ba": 1.31, "Ga": -0.8, "F": -0.89}, "charges_of_unlike_sites_e": {"Ba1": 1.26, "Ba2": 1.35}, "mean_basin_volumes_Å3": {"Ba": 30.6, "Ga": 32.8, "F": 15.5}}, "structure": {"cell": {"a": 7.779, "c": 14.54}, "sites": [["Ba", "4d", "1/3", "2/3", 0.0202], ["Ba", "6f", 0.3524, 0, 0.25], ["Ga", "12g", 0.0213, 0.2091, 0.9243], ["F", "4d", "1/3", "2/3", 0.2046]], "relaxed_in": "r²SCAN", "starting_structure": "a guess, made by putting other elements into another crystal's structure, and relaxing or resizing it with learned potentials"}, "ground_state": {"method": "r²SCAN", "program": "our DFT code", "energy_above_hull_meV_per_atom": 0, "magnetic_order": "none"}, "notes_on_the_results": {"notes": ["The remaining notes are on the crystal's structure and ground state.", "At its size, the gap in r²SCAN is typically 20 to 40% too narrow, by our tests, and can be under half the real one."]}, "run_times": {"this_property": ["Our DFT code, r²SCAN single point with Bader charges (26 atoms, 75 k-points): 27 s on 16 vCPUs (Intel Xeon)."]}}